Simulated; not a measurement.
{"material": "F-43m ZnTe(110) on Fm-3m Na₂Te(110)", "family": "junctions of semiconductors and insulators", "design": {"substrate": "Na2Te", "film": "ZnTe", "fit": 1}, "method": "One abrupt interface between two stoichiometric slabs in vacuum, at 0 K, with the film strained to the substrate. Indices are on the axes of each space group's standard setting. Each crystal was relaxed beforehand in r²SCAN+rVV10 in VASP. The learned potential PET-MAD ranked its faces and endings, and with D3 chose the arrangement, and but for magnetic metals and some other magnets set the film's thinning and inner displacements and each slab's far face, which DFT holds as they are. r²SCAN+rVV10 in our DFT code (PAW, 480 eV, dipole correction) relaxed up to 6 Å on each side of the interface, and the same atoms of each slab alone, for up to three pairs of endings. The values are those of the pair with the highest work of separation less the cost of its two cuts, which is the potential's less what the bare slabs gain in DFT. Band edges are those of the unstrained bulk crystals in HSE06, plus any spin–orbit shift from r²SCAN in VASP, lined up by the atoms' potentials in each slab's middle, and followed to the interface along any field there.", "check_against_measurements": {"summary": "The valence offsets were compared with published measurements on 103 pairs, whatever face was measured, and the conduction offsets on 40, many of them derived from measured gaps. They were 0.91 and 0.93 eV off (root mean square). Half of the valence offsets were within 0.38 eV, but 19 missed by over 1 eV, and the worst by 3.9 eV. Sorted afterwards, those with a face that is said to be made neutral by a partly filled plane, or with a warning of a field, did no better than predicting no change, and those with a gap of over 6 eV were about 1.2 eV off. The work and the dipole are unchecked. About a fifth of the library was added after this comparison: most of its magnets, ordered alloys and semimetals, every crystal of over 24 atoms, and those with Pr, Nd or a noble gas.", "properties": {"valence offset": {"bar": "missed, with a mean error in a change of 0.92 eV, against a bar of 0.35 and 1.76 for predicting no change", "least_change_taken_as_resolved": "0.95 eV"}, "conduction offset": {"bar": "missed, with a mean error in a change of 0.70 eV, against a bar of 0.35 and 1.42 for predicting no change", "least_change_taken_as_resolved": "0.95 eV"}}}, "known_limit": "Our DFT code often warns that a k-mesh, which is shifted off Γ, lacks the crystal's symmetry. For 107 bulk crystals with that warning, the HSE06 gaps were within 0.1 eV of VASP's. Its effect on the slabs is untested.", "warnings": ["Nothing tests how far the two crystals would react in time, or whether this interface could be grown. Other faces, endings or oxygen contents can give very different values."], "substrate": {"formula": "Na2Te", "space_group": "Fm-3m", "lattice_lengths_A": [7.223, 7.223, 7.223], "face": "(110)", "cells_in_the_ending": 1, "outer_planes_before_relaxing": "Na₂Te, Na₂Te at 2.6 Å", "on_the_relaxed_bare_face": "each element's outermost atom lies at a depth of 0.0 Å for Te and 0.1 Å for Na", "hse06_gap_eV": 2.72, "r2scan_rvv10_gap_without_spin_orbit_coupling_eV": 2.66, "spin_orbit_coupling_included": true, "bare_ionisation_energy_eV": 5.07, "bare_electron_affinity_eV": 2.35}, "film": {"formula": "ZnTe", "space_group": "F-43m", "lattice_lengths_A": [6.085, 6.085, 6.085], "face": "(110)", "cells_in_the_ending": 1, "outer_planes_before_relaxing": "ZnTe, ZnTe at 2.2 Å", "on_the_relaxed_bare_face": "each element's outermost atom lies at a depth of 0.0 Å for Te and 0.8 Å for Zn", "note": "The lattice lengths are the unstrained crystal's, and the bare levels the strained film's.", "hse06_gap_eV": 2.03, "r2scan_rvv10_gap_without_spin_orbit_coupling_eV": 1.83, "spin_orbit_coupling_included": true, "bare_ionisation_energy_eV": 5.34, "bare_electron_affinity_eV": 3.31}, "fit": "3 cells of ZnTe(110) on 2 of Na₂Te(110), with [1-1-2] along [001], in 73.8 Å² and 102 atoms; the film is strained by −3.1% and −3.1% in the plane and +2.5% along its normal", "values": {"valence_offset_eV": 0.87, "conduction_offset_eV": 0.18, "work_of_separation_J_per_m2": 0.33, "shortest_distance_across_A": 2.71, "interface_dipole_eV": 1.14, "alignment": "staggered (type II), with the lower conduction edge in Na₂Te and the higher valence edge in ZnTe"}, "standard_errors": {}, "definitions": {"valence_offset_eV": "The film's valence edge less the substrate's.", "conduction_offset_eV": "The film's conduction edge less the substrate's.", "work_of_separation_J_per_m2": "The energy to part the interface into two relaxed slabs, with the film still strained.", "shortest_distance_across_A": "The shortest distance between an atom of the substrate and one of the film.", "interface_dipole_eV": "How far joining raises the film's levels against the substrate's, from where a common vacuum level puts them."}, "search": ["the learned potential PET-MAD, with D3's dispersion, relaxed 32 placings, and has a work of separation of 0.41 J/m² for this one", "Na₂Te ends, before relaxing and in one cell of its face, in Na₂Te, Na₂Te at 2.6 Å", "ZnTe ends, before relaxing and in one cell of its face, in ZnTe, ZnTe at 2.2 Å"], "other_endings": [], "bonding": "shortest distance across 2.71 Å (Zn–Te, the film's atom first); contacts within 1.17 times their covalent radii and 0.7 Å of both atoms' shortest: Zn–Te 2.7 per nm² at 2.71 Å, Te–Na 6.8 per nm² at 3.01–3.53 Å, Zn–Na 1.4 per nm² at 3.31 Å", "structure": {"cell_A": [[0.0, 7.223, 0.0], [-10.216, 0.0, 0.0], [0.0, 0.0, 51.2]], "symbols": "Na Na Te Na Na Te Na Na Te Na Na Te Na Na Te Na Na Te Na Na Te Na Na Te Na Na Te Na Na Te Na Na Te Na Na Te Na Na Te Na Na Te Na Na Te Na Na Te Zn Te Zn Te Zn Te Zn Te Zn Te Zn Te Zn Te Zn Te Zn Te Zn Te Zn Te Zn Te Zn Te Zn Te Zn Te Zn Te Zn Te Zn Te Zn Te Zn Te Zn Te Zn Te Zn Te Zn Te Zn Te Zn Te Zn Te", "substrate_atoms": 48, "positions_from_the_learned_potential_A": [[-5.1, 5.24, 6.61], [-5.1, 1.99, 6.6], [-2.54, 3.61, 6.54], [-2.55, 1.82, 9.05], [-2.56, 5.4, 9.04], [-5.11, 0.0, 8.98], [-5.11, 5.42, 11.59], [-5.11, 1.81, 11.59], [-2.55, 3.61, 11.59], [-2.55, 1.81, 14.14], [-2.55, 5.42, 14.14], [-5.11, 0.0, 14.14], [-5.11, 5.42, 16.7], [-5.11, 1.81, 16.7], [-2.55, 3.61, 16.7], [-2.55, 1.81, 19.25], [-2.55, 5.42, 19.25], [-5.11, 0.0, 19.25], [-5.08, 5.32, 21.76], [-5.17, 1.73, 21.84], [-2.57, 3.61, 21.93], [-2.72, 1.64, 24.36], [-2.38, 5.52, 24.52], [-5.18, 6.88, 24.4], [-10.21, 5.24, 6.61], [-10.21, 1.99, 6.6], [-7.65, 3.61, 6.54], [-7.66, 1.82, 9.05], [-7.66, 5.4, 9.04], [-0.0, 0.0, 8.98], [0.0, 5.42, 11.59], [0.0, 1.81, 11.59], [-7.66, 3.61, 11.59], [-7.66, 1.81, 14.14], [-7.66, 5.42, 14.14], [0.0, 0.0, 14.14], [0.0, 5.42, 16.7], [0.0, 1.81, 16.7], [-7.66, 3.61, 16.7], [-7.66, 1.81, 19.25], [-7.66, 5.42, 19.25], [0.0, 0.0, 19.25], [-0.04, 5.48, 21.76], [-10.19, 2.03, 21.59], [-7.62, 3.6, 21.74], [-7.44, 2.11, 24.63], [-7.8, 5.66, 23.87], [-9.99, 0.44, 24.02], [-9.64, 0.05, 43.89], [-8.66, 5.05, 44.66], [-9.35, 4.07, 42.33], [-8.54, 1.6, 42.17], [-5.96, 5.24, 39.98], [-8.56, 5.19, 40.05], [-9.36, 4.05, 37.82], [-8.54, 1.59, 37.82], [-9.36, 0.44, 35.62], [-8.54, 5.2, 35.62], [-9.36, 4.05, 33.41], [-8.54, 1.59, 33.41], [-9.28, 0.45, 31.14], [-8.55, 5.18, 31.21], [-9.22, 3.96, 28.99], [-8.55, 1.46, 28.8], [-9.59, 0.08, 26.65], [-8.5, 4.94, 26.71], [-2.83, 2.46, 43.89], [-1.85, 0.24, 44.66], [-2.54, 6.48, 42.33], [-1.73, 4.0, 42.17], [-9.37, 0.43, 39.98], [-1.75, 0.37, 40.05], [-2.54, 6.46, 37.82], [-1.73, 4.0, 37.82], [-2.54, 2.85, 35.62], [-1.73, 0.39, 35.62], [-2.54, 6.46, 33.41], [-1.73, 4.0, 33.41], [-2.59, 2.82, 31.28], [-1.67, 0.41, 31.29], [-2.68, 6.4, 29.27], [-1.64, 4.02, 29.17], [-2.8, 2.47, 27.55], [-1.93, 0.16, 27.03], [-6.24, 4.86, 43.89], [-5.25, 2.65, 44.66], [-5.94, 1.67, 42.33], [-5.14, 6.41, 42.17], [-2.56, 2.83, 39.98], [-5.15, 2.78, 40.05], [-5.95, 1.64, 37.82], [-5.13, 6.41, 37.82], [-5.95, 5.26, 35.62], [-5.13, 2.8, 35.62], [-5.95, 1.64, 33.41], [-5.13, 6.41, 33.41], [-5.98, 5.29, 31.21], [-5.17, 2.82, 31.17], [-5.95, 1.8, 28.84], [-5.22, 6.51, 29.02], [-5.89, 5.57, 26.64], [-5.08, 3.04, 26.61]], "relaxed_positions_A": [[-5.1, 5.24, 6.61], [-5.1, 1.99, 6.6], [-2.54, 3.61, 6.54], [-2.55, 1.82, 9.05], [-2.56, 5.4, 9.04], [-5.11, 0.0, 8.98], [-5.11, 5.42, 11.59], [-5.11, 1.81, 11.59], [-2.55, 3.61, 11.59], [-2.55, 1.81, 14.14], [-2.55, 5.42, 14.14], [-5.11, 0.0, 14.14], [-5.11, 5.42, 16.7], [-5.11, 1.81, 16.7], [-2.55, 3.61, 16.7], [-2.55, 1.81, 19.25], [-2.55, 5.42, 19.25], [-5.11, 0.0, 19.25], [-5.08, 5.32, 21.77], [-5.17, 1.72, 21.86], [-2.57, 3.61, 21.9], [-2.71, 1.66, 24.38], [-2.38, 5.5, 24.54], [-5.18, 6.88, 24.42], [-10.21, 5.24, 6.61], [-10.21, 1.99, 6.6], [-7.65, 3.61, 6.54], [-7.66, 1.82, 9.05], [-7.66, 5.4, 9.04], [-0.0, 0.0, 8.98], [0.0, 5.42, 11.59], [0.0, 1.81, 11.59], [-7.66, 3.61, 11.59], [-7.66, 1.81, 14.14], [-7.66, 5.42, 14.14], [0.0, 0.0, 14.14], [0.0, 5.42, 16.7], [0.0, 1.81, 16.7], [-7.66, 3.61, 16.7], [-7.66, 1.81, 19.25], [-7.66, 5.42, 19.25], [0.0, 0.0, 19.25], [-0.04, 5.48, 21.77], [-10.19, 2.03, 21.59], [-7.62, 3.61, 21.73], [-7.45, 2.09, 24.65], [-7.8, 5.66, 23.89], [-10.0, 0.42, 24.02], [-9.65, 0.05, 43.92], [-8.66, 5.06, 44.69], [-9.35, 4.08, 42.36], [-8.55, 1.6, 42.21], [-5.97, 5.24, 40.02], [-8.56, 5.19, 40.08], [-9.36, 4.05, 37.86], [-8.54, 1.6, 37.86], [-9.36, 0.44, 35.65], [-8.54, 5.21, 35.65], [-9.36, 4.05, 33.45], [-8.54, 1.6, 33.45], [-9.28, 0.46, 31.15], [-8.55, 5.18, 31.23], [-9.22, 3.96, 29.02], [-8.54, 1.46, 28.81], [-9.6, 0.08, 26.67], [-8.5, 4.94, 26.73], [-2.84, 2.46, 43.92], [-1.85, 0.24, 44.69], [-2.54, 6.48, 42.36], [-1.74, 4.01, 42.21], [-9.37, 0.43, 40.02], [-1.75, 0.37, 40.08], [-2.55, 6.46, 37.86], [-1.73, 4.0, 37.86], [-2.55, 2.85, 35.65], [-1.73, 0.39, 35.65], [-2.55, 6.46, 33.45], [-1.73, 4.0, 33.45], [-2.59, 2.82, 31.31], [-1.68, 0.41, 31.32], [-2.68, 6.41, 29.29], [-1.63, 4.03, 29.2], [-2.79, 2.49, 27.58], [-1.94, 0.16, 27.05], [-6.24, 4.87, 43.92], [-5.26, 2.65, 44.69], [-5.95, 1.67, 42.36], [-5.14, 6.41, 42.21], [-2.56, 2.84, 40.02], [-5.16, 2.78, 40.08], [-5.95, 1.65, 37.86], [-5.14, 6.41, 37.86], [-5.95, 5.26, 35.65], [-5.14, 2.8, 35.65], [-5.95, 1.65, 33.45], [-5.14, 6.41, 33.45], [-5.98, 5.29, 31.24], [-5.18, 2.82, 31.19], [-5.94, 1.81, 28.86], [-5.23, 6.51, 29.04], [-5.88, 5.57, 26.67], [-5.07, 3.04, 26.61]], "largest_force_eV_per_A": 0.024}, "run_times": ["structure search with the learned potential PET-MAD and D3 (102 atoms): 130 s on 16 vCPUs (AMD EPYC).", "r²SCAN+rVV10 potentials and edges of a bulk crystal in our DFT code, 2 runs (2 to 3 atoms): 4 to 5 s each on 16 vCPUs (AMD EPYC).", "HSE06 band edges of a bulk crystal in our DFT code, 2 runs (2 to 3 atoms): 6 to 26 s each on 16 vCPUs (AMD EPYC, Intel Xeon).", "r²SCAN+rVV10 relaxation of a slab in our DFT code, 3 runs (48 to 102 atoms): 25 to 101 s each on 16 vCPUs (AMD EPYC).", "r²SCAN+rVV10 single point of a slab in our DFT code, 3 runs (48 to 102 atoms): 19 to 84 s each on 16 vCPUs (AMD EPYC)."]}